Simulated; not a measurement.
{"reaction": "Hf(CH3)2Cp2 + Si(OH)3(Si(OH)3) → Hf(Si(OH)3)(CH3)Cp2 + Si(OH)3(CH3)", "site": "Si(OH)3(Si(OH)3) stands for an oxygen vacancy, which is an Si–Si bond. The surface is silica.", "what": "Exchange. It breaks Hf–C and Si–Si, and makes Hf–Si and Si–C.", "abbreviations": {"Cp": "cyclopentadienyl, C5H5"}, "about": "In area-selective deposition, unwanted growth often starts at a few sites or flaws of the surface that should stay bare. This is one first reaction at such a site, of a precursor, a fragment of one, an inhibitor, a co-reactant or a by-product. The second reactant is a small molecule that stands for one site of a surface, and its other groups only cap the bonds that would go on into the solid. It's free in the gas, so it lacks the solid's stiffness, crowding and neighbouring sites, and a cap that bends round and binds can set a value or a trend. Each molecule is taken as a monomer, though some dimerise, as many of Al's do. The entropies and rates are those of two free molecules, so they don't give a chance of sticking to a surface. The reaction was listed by rule, so the same pair may react faster in another way, and its molecules may never have been made. A complex may be held by a cap, and needn't be the lowest. Formulas show which atoms were joined at the start, and no multiple bonds.", "method": {"program": "PySCF 2.15.1, in Gaussian basis sets with density fitting. Elements beyond Kr have scalar-relativistic core potentials, and lighter ones no relativity.", "search": "The learned potential OrbMol-v2 searched each molecule's shapes, conformers and spins. It sought the path from random guesses with the bonds half made, and by drawing the free molecules together, and followed each saddle down on both sides. Isomers of one complex are taken to interconvert freely.", "structures": "The lowest few forms of each molecule and the lowest path's saddles were relaxed in ωB97X-D3(BJ), in def2-TZVP with def2-SVP on C and H. So were that path's intermediates, and the reactants' complex and the deepest one where the potential binds them by over 34 kJ/mol, in one whole spin. That functional also gave the harmonic vibrations (by finite differences), the dipoles, the Mayer bond orders and the Hirshfeld charges, whose free atoms are spherical, spin-restricted Hartree–Fock ones.", "energies": "Single points on those structures in def2-TZVPD, with no counterpoise correction. ωB97M-V is the main method, and each molecule has the spin that is lowest in it. Open shells are unrestricted, and so is a singlet saddle, pair's complex or molecule with a partly filled d shell, where ωB97X-D3(BJ) finds that lower. Those states were tested for stability only in that functional, from which the others start. The d⁰ molecules of Cr, Ru and Os were tested too, unless a doubt says otherwise, but are taken as open shells only where all four functionals prefer that by 8 kJ/mol or more, since exact exchange favours it. Other singlet molecules are restricted and untested. r²SCAN has no exact exchange, and usually puts barriers too low. Spin–orbit coupling is left out, but for the levels of free O, OH and halogen atoms, which are from separate first-order PBE0 runs in our DFT code.", "thermal_terms": "Ideal gases at 1 bar, of rigid rotors with unscaled harmonic vibrations, each in one conformer. The entropy of modes under about 100 cm⁻¹ is damped by Grimme's formula. All the methods share these terms.", "rates": "Transition-state theory from the free reactants over each saddle, with Eckart's tunnelling. That is in series with their meeting, as hard spheres 5 Å across, and with the products' parting, by detailed balance with such a meeting (or for a single product, with its falling apart at kT/h). They're forward rates, in the limit of high pressure, with any complex in a steady state. An error of 10 kJ/mol changes one eightfold at 300 °C. The shared entropies' error can be tenfold too, and isn't in the spread."}, "known_errors": ["Against measurements on small molecules, ωB97M-V missed three of our five marks. Its reaction enthalpies are off by 7 kJ/mol on average (8%) in 27 cases with no transition metal, which passed, and by 20 (24%) in 14 with one, which missed. Its 16 rates of abstraction are off threefold on average, which passed. Its 12 other rates are off twentyfold, and their changes between like cases by 106%, which missed. The worst are its only two of transition metals: Ti(NMe2)4 with NH3 is ten million times too slow, for no known reason, and Fe(CO)4 with H2, which changes spin, 20,000 times too fast. Its 20 activation energies are off by 7 kJ/mol (42%), which missed. In that order CCSD(T), which lacks that Ti case, is off by 6%, 16%, elevenfold, eightfold and 21%. Four more cases have no calculated rate. Nearly all the rates are of silanes and germanes, and none is of Mo, W, Ru, Rh or Ir, nor of an exchange between centres, a silylation, an addition to an oxo or a transfer of O.", "In 47 random cases with a rate, most of them small, a separate search from other random starts gave one over ten times higher in 1 (2%), by 300,000 times, and over ten times lower in 2.", "DFT refines only the potential's lowest saddle for a stage, unless that fails. ", "No site's model was checked against a measurement on a surface. So a small difference between two sites may be chance."], "molecules": {"Hf(CH3)2Cp2": {"spin": "singlet", "reacting_bonds": ["Hf–C 2.25 Å, order 1.07"], "charges_e": ["Hf +0.53"], "dipole_D": 1.9, "symmetry_number": 2}, "Si(OH)3(Si(OH)3)": {"spin": "singlet", "reacting_bonds": ["Si–Si 2.32 Å, order 0.88"], "charges_e": ["Si +0.42"], "dipole_D": 0.12, "symmetry_number": 2}, "Hf(Si(OH)3)(CH3)Cp2": {"spin": "singlet", "reacting_bonds": ["Hf–Si 2.69 Å, order 0.89"], "charges_e": ["Hf +0.45"], "dipole_D": 1.54, "symmetry_number": 1}, "Si(OH)3(CH3)": {"spin": "singlet", "reacting_bonds": ["Si–C 1.85 Å, order 1.15"], "charges_e": ["Si +0.52"], "dipole_D": 1.45, "symmetry_number": 1}}, "reaction_enthalpy_at_298_K_kJ_mol": {"ωB97M-V": -48.8, "PW6B95-D3(BJ)": -47.1, "PBE0-D3(BJ)": -46.0, "r²SCAN-D4": -39.0, "range": "9.8 kJ/mol, 22% of their mean size", "signs": "agree"}, "of_which_zero_point_kJ_mol": 0.4, "reaction_entropy_at_298_K_J_mol_K": 16.1, "ωB97M-V_reaction_free_energy_at_1_bar_kJ_mol": {"100 °C": -54.4, "200 °C": -55.4, "300 °C": -56.1, "400 °C": -56.8}, "paths": [{"whole_spin": "singlet", "tries": 740, "path": "The lowest found. A lower one may exist.", "stages": [{"saddle_between": "the reactants' complex and an intermediate that of the reacting bonds has only the old Si–Si and the new Si–C, by descents on the potential, whose saddle is like this one", "imaginary_mode_cm-1": "134i", "enthalpy_over_the_free_reactants_at_298_K_kJ_mol": {"signs": "agree"}, "of_which_zero_point_kJ_mol": 17.2, "entropy_at_298_K_J_mol_K": -246.1, "other_bonds_between_the_two": ["Hf–O 2.20 Å, order 0.41", "C–Si 2.35 Å, order 0.45"], "charge_on_the_first_reactants_atoms_e": 0.06, "structure_Å": "Hf 0.00 0.00 0.00; C 0.19 -2.50 0.49; H 1.19 -2.10 0.73; H 0.35 -3.09 -0.43; H 0.07 -3.25 1.29; C -1.58 1.61 -0.53; H -1.17 2.63 -0.66; H -2.09 1.36 -1.48; H -2.36 1.68 0.25; C 0.15 0.20 -2.52; H -0.77 0.38 -3.07; C 0.67 -1.07 -2.18; H 0.21 -2.03 -2.42; C 1.87 -0.86 -1.44; H 2.52 -1.64 -1.04; C 2.08 0.54 -1.34; H 2.92 1.02 -0.84; C 1.01 1.19 -1.98; H 0.87 2.27 -2.05; C 0.63 -0.31 2.46; H 0.67 -1.32 2.88; C 1.70 0.34 1.81; H 2.70 -0.06 1.67; C 1.25 1.64 1.43; H 1.84 2.41 0.94; C -0.10 1.76 1.83; H -0.73 2.64 1.69; C -0.50 0.54 2.44; H -1.49 0.31 2.83; O -1.96 -0.97 -0.23; H -2.78 -0.49 -0.42; Si -2.16 -2.46 0.57; O -2.10 -2.39 2.22; H -1.22 -2.35 2.60; O -3.87 -2.46 0.47; H -4.31 -2.22 1.29; Si -1.96 -4.39 -0.70; O -1.30 -3.97 -2.16; H -1.18 -4.69 -2.79; O -1.01 -5.61 -0.10; H -1.49 -6.27 0.41; O -3.48 -5.02 -0.84; H -4.14 -4.37 -0.56"}, {"imaginary_mode_cm-1": "74i", "enthalpy_over_the_free_reactants_at_298_K_kJ_mol": {"signs": "differ"}, "of_which_zero_point_kJ_mol": 16.9, "entropy_at_298_K_J_mol_K": -239.5, "other_bonds_between_the_two": ["Hf–Si 3.42 Å, order 0.16", "Hf–O 2.16 Å, order 0.49"], "charge_on_the_first_reactants_atoms_e": 0.22, "structure_Å": "Hf 0.00 0.00 0.00; C 0.08 -3.03 3.64; H 0.35 -2.10 4.15; H 0.75 -3.82 4.02; H -0.95 -3.29 3.91; C -2.16 -0.13 -0.73; H -2.46 0.67 -1.42; H -2.35 -1.08 -1.25; H -2.86 -0.08 0.13; C 0.06 -0.44 -2.48; H -0.86 -0.36 -3.06; C 0.55 -1.61 -1.85; H 0.07 -2.59 -1.85; C 1.77 -1.28 -1.21; H 2.39 -1.96 -0.63; C 2.02 0.10 -1.42; H 2.88 0.64 -1.02; C 0.96 0.62 -2.21; H 0.86 1.65 -2.56; C -0.06 1.25 2.17; H -0.04 0.67 3.09; C 1.09 1.68 1.46; H 2.13 1.51 1.76; C 0.65 2.40 0.32; H 1.30 2.88 -0.42; C -0.76 2.37 0.30; H -1.40 2.82 -0.46; C -1.20 1.67 1.46; H -2.23 1.48 1.73; O -0.90 -4.15 1.33; H -1.35 -4.56 2.07; Si 0.26 -2.92 1.77; O 1.48 -3.67 0.88; H 1.15 -4.53 0.57; O -0.77 -1.73 1.05; H -1.59 -2.14 0.74; Si 2.24 -1.35 2.27; O 2.06 -0.36 3.61; H 2.62 -0.63 4.35; O 3.13 -2.61 2.95; H 3.14 -3.38 2.38; O 3.32 -0.60 1.24; H 4.23 -0.62 1.58"}], "lowest_complexes_found": [{"what": "the products' complex", "enthalpy_over_the_free_reactants_at_298_K_kJ_mol": {"ωB97M-V": -105.8, "PW6B95-D3(BJ)": -100.6, "PBE0-D3(BJ)": -104.0, "r²SCAN-D4": -97.1, "range": "8.7 kJ/mol, 9% of their mean size", "signs": "agree"}, "entropy_at_298_K_J_mol_K": -198.7, "charge_on_the_first_reactants_atoms_e": 0.19}, {"what": "an intermediate that of the reacting bonds has only the old Si–Si and the new Si–C", "enthalpy_over_the_free_reactants_at_298_K_kJ_mol": {"ωB97M-V": -86.4, "PW6B95-D3(BJ)": -90.8, "PBE0-D3(BJ)": -80.5, "r²SCAN-D4": -79.1, "range": "11.7 kJ/mol, 14% of their mean size", "signs": "agree"}, "entropy_at_298_K_J_mol_K": -223.9, "other_bonds_between_the_two": ["Hf–O 2.23 Å, order 0.51", "Hf–O 2.22 Å, order 0.40"], "charge_on_the_first_reactants_atoms_e": 0.12}, {"what": "the reactants' complex", "enthalpy_over_the_free_reactants_at_298_K_kJ_mol": {"ωB97M-V": -29.9, "PW6B95-D3(BJ)": -29.3, "PBE0-D3(BJ)": -30.1, "r²SCAN-D4": -27.6, "range": "2.5 kJ/mol, 9% of their mean size", "signs": "agree"}, "entropy_at_298_K_J_mol_K": -182.5, "charge_on_the_first_reactants_atoms_e": 0.01}]}], "rates": {"°C": [100, 200, 300, 400], "log10_rate_constant_cm3_per_molecule_and_s": {"ωB97M-V": [-23.1, -22.3, -21.8], "PW6B95-D3(BJ)": [-22.7, -21.9, -21.3, -20.9], "PBE0-D3(BJ)": [-24.7, -23.4, -22.6, -22.0], "r²SCAN-D4": [-25.1, -23.8, -22.9, -22.2]}, "ωB97M-V_log10_chance_per_collision": [-14.6, -13.5, -12.8], "ωB97M-V_limited_at_300_°C_by": "a saddle", "ωB97M-V_tunnelling_factor_at_the_highest_saddle": [1.0, 1.0, 1.0, 1.0]}, "doubts": ["Some of these results are doubtful; see the notes after them."], "notes_on_the_results": {"doubts": ["The highest saddle is also held by another of the model's groups (Hf–O 2.20 Å, order 0.41). Unless that is a neighbouring group of the site itself, a surface may not offer it, so the saddle may lie too low."]}, "run_times": ["search over shapes, conformers and spins, with the learned potential OrbMol-v2, 2 runs (29 to 32 atoms): 193 to 507 s each on 16 vCPUs (AMD EPYC).", "ωB97X-D3(BJ) relaxations and vibrations, and single points in four functionals, in PySCF, 3 runs (11 to 29 atoms): 154 to 4,411 s each on 8 vCPUs (AMD EPYC).", "search over shapes, conformers and spins, with the learned potential OrbMol-v2, 2 runs (11 to 14 atoms): 27 to 56 s each on 4 vCPUs (AMD EPYC).", "ωB97X-D3(BJ) relaxations and vibrations, and single points in four functionals, in PySCF (32 atoms): 6,653 s on 16 vCPUs (AMD EPYC).", "search for a reaction's path, with the learned potential OrbMol-v2 (43 atoms): 6,626 s on 16 vCPUs (Intel Xeon).", "ωB97X-D3(BJ) saddle search and vibrations, and single points in four functionals, in PySCF, 2 runs (43 atoms): 14,103 to 14,488 s each on 32 vCPUs (AMD EPYC).", "ωB97X-D3(BJ) relaxation of a complex, its vibrations, and single points in four functionals, in PySCF, 3 runs (43 atoms): 15,617 to 19,857 s each on 32 vCPUs (AMD EPYC, Intel Xeon).", "search for a reaction's path, with the learned potential OrbMol-v2 (43 atoms): 6,636 s on 32 vCPUs (AMD EPYC)."]}